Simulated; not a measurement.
{"material": "P6₃/mmc Ta₂GaC(0001) on 4H SiC(0001)A", "family": "metals on semiconductors and insulators", "design": {"substrate": "SiC 4H", "film": "Ta2GaC", "fit": 1}, "method": "One abrupt interface between two stoichiometric slabs in vacuum, at 0 K, with the film strained to the substrate. Indices are on the axes of each space group's standard setting. Each crystal was relaxed beforehand in r²SCAN+rVV10 in VASP. The learned potential PET-MAD ranked its faces and endings, and with D3 chose the arrangement, and but for magnetic metals and some other magnets set the film's thinning and inner displacements and each slab's far face, which DFT holds as they are. r²SCAN+rVV10 in our DFT code (PAW, 480 eV, dipole correction) relaxed up to 6 Å on each side of the interface, and the same atoms of each slab alone, for up to three pairs of endings. The values are those of the pair with the highest work of separation less the cost of its two cuts, which is the potential's less what the bare slabs gain in DFT. Band edges are those of the unstrained bulk crystals in HSE06, plus any spin–orbit shift from r²SCAN in VASP, lined up by the atoms' potentials in each slab's middle, and followed to the interface along any field there.", "check_against_measurements": {"summary": "The barriers were compared with published measurements on 249 pairs, whatever face was measured and with a pair's two barriers related by its measured gap, and were 0.45 eV off for electrons and 0.53 for holes (root mean square), with the largest misses on wide gaps. Their differences between two substrates under one metal beat predicting none, though for electrons only narrowly without the gaps of over 5 eV, but those between two metals on one substrate didn't: they were 0.44 eV off against 0.38, though 70% of those measured at 0.2 eV or more had the right sign. The works were compared with those of 62 pairs, mostly from liquid drops on ceramics or glass and then raised by 28% (the median by which the solid metals' calculated surface energies exceed their liquids' measured surface tensions), and were 0.76 J/m² too high on average, most of all on nitrides, SiC and diamond, and their differences were worse than predicting none (1.04 against 0.54 J/m²). The dipole is unchecked. Where two metals' barriers were calculated to differ by 0.65 eV or more, the measured difference was typically a third of that, so a ranking of metals is the calculation's, and may not hold in real contacts. The 25 electron barriers that were calculated at 0.6 eV or less, with 1.5 eV or more for holes, were 0.5 eV too low on average. About a fifth of the library was added after this comparison: most of its magnets, ordered alloys and semimetals, every crystal of over 24 atoms, and those with Pr, Nd or a noble gas. Eleven electron barriers with those metals, seven of them Cr's, were then 0.77 eV off, or 0.43 without Cr on BN, which was 2.2 eV too low. Three more were stopped unfinished.", "properties": {"electron barrier": {"bar": "missed, with an error in a change of substrate of 0.63 eV, against a bar of 0.40 and 1.31 for predicting no change", "least_change_taken_as_resolved": "0.65 eV"}, "hole barrier": {"bar": "missed, with an error in a change of substrate of 0.80 eV, against a bar of 0.40 and 1.71 for predicting no change", "least_change_taken_as_resolved": "0.8 eV"}}, "failed": {"a barrier's change between two metals on one substrate": "an error of 0.44 eV, against a bar of 0.40 and 0.38 for predicting no change", "work of separation": "an error in a change of 1.04 J/m², against a bar of 0.45 and 0.54 for predicting no change"}}, "known_limit": "Against measurements of liquid metals on crystals with a gap, this method's works of separation did worse than predicting no change. They are those of ideal, clean faces, and can be many times the measured ones, above all on diamond, SiC and nitrides.", "warnings": ["Nothing tests how far the two crystals would react in time, or whether this interface could be grown. Other faces, endings or oxygen contents can give very different values."], "caution": "Some of these results are doubtful; see the notes after them.", "substrate": {"formula": "SiC", "space_group": "P6_3mc (4H)", "lattice_lengths_A": [3.074, 3.074, 10.063], "face": "(0001)A", "cells_in_the_ending": 4, "outer_planes_before_relaxing": "Si₃, C₄ at 0.6 Å, Si₄ at 2.5 Å", "on_the_relaxed_bare_face": "each element's outermost atom lies at a depth of 0.0 Å for Si and 0.2 Å for C", "hse06_gap_eV": 3.14, "r2scan_rvv10_gap_without_spin_orbit_coupling_eV": 2.57, "spin_orbit_coupling_included": false, "bare_ionisation_energy_eV": 5.19, "bare_electron_affinity_eV": 2.05}, "film": {"formula": "Ta2GaC", "space_group": "P6_3/mmc", "lattice_lengths_A": [3.097, 3.097, 13.534], "face": "(0001)", "cells_in_the_ending": 1, "outer_planes_before_relaxing": "Ta, C at 1.2 Å, Ta at 2.5 Å", "on_the_relaxed_bare_face": "each element's outermost atom lies at a depth of 0.0 Å for Ta, 1.2 Å for C and 4.6 Å for Ga", "note": "The lattice lengths are the unstrained crystal's, and the bare levels the strained film's.", "bare_work_function_eV": 5.11}, "fit": "4 cells of Ta₂GaC(0001) on 4 of SiC(0001)A, with [1-210] along [11-20], in 32.7 Å² and 112 atoms; the film is strained by −0.7% and −0.7% in the plane and +0.8% along its normal", "values": {"electron_barrier_eV": 1.68, "hole_barrier_eV": 1.47, "work_of_separation_J_per_m2": 5.44, "shortest_distance_across_A": 2.31, "interface_dipole_eV": 1.39}, "standard_errors": {}, "definitions": {"electron_barrier_eV": "The substrate's conduction edge less the Fermi level.", "hole_barrier_eV": "The Fermi level less the substrate's valence edge.", "work_of_separation_J_per_m2": "The energy to part the interface into two relaxed slabs, with the film still strained.", "shortest_distance_across_A": "The shortest distance between an atom of the substrate and one of the film.", "interface_dipole_eV": "How far joining raises the film's levels against the substrate's, from where a common vacuum level puts them."}, "search": ["the learned potential PET-MAD, with D3's dispersion, relaxed 96 placings of 6 pairs of endings, and has a work of separation of 5.28 J/m² for this one", "SiC(0001)A is made neutral by a partly filled outer plane, and ends, before relaxing and in 4 cells of its face, in Si₃, C₄ at 0.6 Å, Si₄ at 2.5 Å", "Ta₂GaC ends, before relaxing and in one cell of its face, in Ta, C at 1.2 Å, Ta at 2.5 Å"], "other_endings": ["in the same DFT with SiC ending in C, Si₄ at 1.9 Å, C₄ at 2.5 Å, which ranks 0.73 J/m² behind: electron barrier 1.17 eV, hole barrier 1.97 eV, dipole −0.54 eV and work of separation 4.94 J/m², with a bare ionisation energy of 7.62 eV for SiC and Ta–C nearest across (its joined cell's furthest atom, of C, moved 0.32 Å; less sure, for a field in a slab, states deep in a bare slab's gap and a rearranged bare slab)", "in the same DFT with SiC ending in C, Si₄ at 1.9 Å, C₄ at 2.5 Å, which ranks 0.77 J/m² behind: electron barrier 1.19 eV, hole barrier 1.95 eV, dipole −0.39 eV and work of separation 4.89 J/m², with a bare ionisation energy of 7.45 eV for SiC and Ta–C nearest across (its joined cell's furthest atom, of C, moved 0.33 Å; less sure, for a field in a slab, states deep in a bare slab's gap and a rearranged bare slab)"], "bonding": "shortest distance across 2.31 Å (Ta–C, the film's atom first); contacts within 1.17 times their covalent radii and 0.7 Å of both atoms' shortest: Ta–C 12.2 per nm² at 2.31–2.44 Å, Ta–Si 27.5 per nm² at 2.62–2.68 Å", "structure": {"cell_A": [[6.148, 0.0, 0.0], [-3.074, 5.324, 0.0], [0.0, 0.0, 50.4]], "symbols": "Si C C C C Si Si Si Si C C C C Si Si Si Si C C C C Si Si Si Si C C C C Si Si Si Si C C C C Si Si Si Si C C C C Si Si Si Si C C C C Si Si Si Si C C C C Si Si Si Si C C C C Si Si Si Si C C C C Si Si Si Ga Ta C Ta Ga Ta C Ta Ga Ta C Ta Ga Ta C Ta Ga Ta C Ta Ga Ta C Ta Ga Ta C Ta Ga Ta C Ta", "substrate_atoms": 80, "positions_from_the_learned_potential_A": [[3.07, 1.77, 6.52], [4.51, 0.94, 7.44], [3.07, 3.44, 7.44], [1.63, 0.94, 7.44], [-0.0, 3.55, 7.58], [3.07, 5.32, 7.79], [-1.46, 2.71, 8.14], [-0.0, 5.22, 8.14], [1.45, 2.71, 8.13], [3.07, 5.32, 9.84], [4.6, 2.66, 10.01], [3.07, 0.01, 10.01], [1.54, 2.66, 10.01], [1.55, 4.44, 10.58], [3.07, 1.77, 10.61], [-1.55, 4.44, 10.58], [-0.0, 1.76, 10.58], [1.54, 4.44, 12.48], [3.07, 1.77, 12.48], [-1.54, 4.44, 12.48], [-0.0, 1.77, 12.48], [0.0, 0.0, 13.11], [-1.54, 2.66, 13.11], [3.07, -0.0, 13.11], [1.54, 2.66, 13.11], [0.0, 0.0, 14.99], [-1.54, 2.66, 14.99], [3.07, -0.0, 14.99], [1.54, 2.66, 14.99], [4.61, 0.89, 15.62], [3.07, 3.55, 15.62], [1.54, 0.89, 15.62], [-0.0, 3.55, 15.62], [4.61, 0.89, 17.51], [3.07, 3.55, 17.51], [1.54, 0.89, 17.51], [-0.0, 3.55, 17.51], [0.0, 0.0, 18.14], [-1.54, 2.66, 18.14], [3.07, -0.0, 18.14], [1.54, 2.66, 18.14], [0.0, 0.0, 20.02], [-1.54, 2.66, 20.02], [3.07, -0.0, 20.02], [1.54, 2.66, 20.02], [1.54, 4.44, 20.65], [3.07, 1.77, 20.65], [-1.54, 4.44, 20.65], [-0.0, 1.77, 20.65], [1.54, 4.44, 22.55], [3.07, 1.77, 22.55], [-1.54, 4.44, 22.55], [-0.0, 1.77, 22.55], [0.0, 0.0, 23.17], [-1.54, 2.66, 23.17], [3.07, -0.0, 23.17], [1.54, 2.66, 23.17], [0.0, 0.0, 25.05], [-1.54, 2.66, 25.05], [3.07, -0.0, 25.05], [1.54, 2.66, 25.05], [4.61, 0.88, 25.68], [3.07, 3.55, 25.68], [1.54, 0.89, 25.7], [0.01, 3.55, 25.68], [4.61, 0.88, 27.56], [3.07, 3.56, 27.56], [1.54, 0.89, 27.6], [0.01, 3.56, 27.56], [3.05, 5.31, 28.23], [-1.54, 2.66, 28.1], [0.02, 5.31, 28.23], [1.54, 2.69, 28.23], [3.07, 5.32, 30.09], [4.61, 2.66, 29.98], [0.0, 5.32, 30.09], [1.54, 2.67, 30.09], [3.06, 1.77, 30.47], [-1.54, 4.45, 30.47], [0.01, 1.77, 30.47], [1.53, 4.44, 43.88], [1.53, 2.67, 41.74], [-0.01, 3.55, 40.5], [1.53, 4.44, 39.23], [1.53, 2.66, 37.06], [1.53, 4.44, 34.9], [0.0, 3.55, 33.67], [1.53, 2.67, 32.39], [-0.01, 1.78, 43.88], [6.14, 0.01, 41.74], [4.6, 0.89, 40.5], [-0.01, 1.78, 39.23], [6.14, 0.0, 37.06], [0.0, 1.78, 34.91], [4.61, 0.89, 33.67], [6.14, 0.0, 32.39], [-1.54, 4.44, 43.88], [4.6, 2.67, 41.74], [3.07, 3.55, 40.5], [-1.55, 4.44, 39.23], [4.61, 2.66, 37.06], [-1.54, 4.45, 34.91], [3.07, 3.55, 33.67], [4.61, 2.67, 32.45], [3.07, 1.78, 43.88], [3.06, 0.01, 41.74], [1.53, 0.89, 40.5], [3.06, 1.78, 39.23], [3.07, 0.0, 37.06], [3.06, 1.78, 34.91], [1.53, 0.89, 33.64], [3.08, 0.0, 32.39]], "relaxed_positions_A": [[3.07, 1.77, 6.52], [4.51, 0.94, 7.44], [3.07, 3.44, 7.44], [1.63, 0.94, 7.44], [-0.0, 3.55, 7.58], [3.07, 5.32, 7.79], [-1.46, 2.71, 8.14], [-0.0, 5.22, 8.14], [1.45, 2.71, 8.13], [3.07, 5.32, 9.84], [4.6, 2.66, 10.01], [3.07, 0.01, 10.01], [1.54, 2.66, 10.01], [1.55, 4.44, 10.58], [3.07, 1.77, 10.61], [-1.55, 4.44, 10.58], [-0.0, 1.76, 10.58], [1.54, 4.44, 12.48], [3.07, 1.77, 12.48], [-1.54, 4.44, 12.48], [0.0, 1.77, 12.48], [0.0, 0.0, 13.11], [-1.54, 2.66, 13.11], [3.07, 0.0, 13.11], [1.54, 2.66, 13.11], [0.0, 0.0, 14.99], [-1.54, 2.66, 14.99], [3.07, 0.0, 14.99], [1.54, 2.66, 14.99], [4.61, 0.89, 15.62], [3.07, 3.55, 15.62], [1.54, 0.89, 15.62], [0.0, 3.55, 15.62], [4.61, 0.89, 17.51], [3.07, 3.55, 17.51], [1.54, 0.89, 17.51], [0.0, 3.55, 17.51], [0.0, 0.0, 18.14], [-1.54, 2.66, 18.14], [3.07, 0.0, 18.14], [1.54, 2.66, 18.14], [0.0, 0.0, 20.02], [-1.54, 2.66, 20.02], [3.07, 0.0, 20.02], [1.54, 2.66, 20.02], [1.54, 4.44, 20.65], [3.07, 1.77, 20.65], [-1.54, 4.44, 20.65], [0.0, 1.77, 20.65], [1.54, 4.44, 22.55], [3.07, 1.77, 22.55], [-1.54, 4.44, 22.55], [0.0, 1.77, 22.55], [0.0, 0.0, 23.17], [-1.54, 2.66, 23.17], [3.07, 0.0, 23.17], [1.54, 2.66, 23.17], [0.0, 0.0, 25.05], [-1.54, 2.66, 25.05], [3.07, 0.0, 25.05], [1.54, 2.66, 25.05], [4.61, 0.88, 25.68], [3.07, 3.55, 25.68], [1.54, 0.89, 25.71], [0.0, 3.55, 25.68], [4.61, 0.88, 27.57], [3.07, 3.55, 27.57], [1.54, 0.89, 27.61], [0.0, 3.55, 27.57], [3.05, 5.31, 28.24], [-1.54, 2.66, 28.12], [0.03, 5.31, 28.24], [1.54, 2.69, 28.24], [3.05, 5.31, 30.11], [4.61, 2.66, 30.02], [0.02, 5.31, 30.11], [1.54, 2.69, 30.11], [3.04, 1.76, 30.48], [-1.54, 4.47, 30.48], [0.03, 1.76, 30.48], [1.54, 4.44, 43.91], [1.53, 2.67, 41.78], [-0.0, 3.55, 40.53], [1.53, 4.44, 39.26], [1.54, 2.66, 37.09], [1.54, 4.44, 34.94], [0.01, 3.55, 33.71], [1.54, 2.69, 32.42], [-0.0, 1.78, 43.91], [6.14, 0.0, 41.78], [4.61, 0.89, 40.53], [-0.0, 1.78, 39.26], [6.15, 0.0, 37.09], [0.0, 1.78, 34.92], [4.61, 0.88, 33.71], [6.12, -0.01, 32.42], [-1.54, 4.44, 43.91], [4.61, 2.67, 41.78], [3.07, 3.55, 40.53], [-1.54, 4.44, 39.26], [4.61, 2.66, 37.09], [-1.54, 4.44, 34.92], [3.06, 3.56, 33.71], [4.61, 2.66, 32.46], [3.07, 1.78, 43.91], [3.07, 0.0, 41.78], [1.53, 0.89, 40.53], [3.07, 1.78, 39.26], [3.07, 0.0, 37.09], [3.07, 1.77, 34.92], [1.54, 0.89, 33.65], [3.1, -0.02, 32.42]], "largest_force_eV_per_A": 0.046}, "notes_on_the_results": {"warnings": ["Alone, the slab of SiC carries a field, by which its bare levels were moved 0.28 eV.", "Alone, the slab of SiC has states deep in its gap, as a face that isn't fully reconstructed does. Its bare levels, the dipole and the work may therefore be far from a real surface's, and so may the line-up where the crystals hardly bond."]}, "run_times": ["structure search with the learned potential PET-MAD and D3 (112 atoms): 436 s on 16 vCPUs (AMD EPYC).", "r²SCAN+rVV10 potentials and edges of a bulk crystal in our DFT code (8 atoms): 9 s on 16 vCPUs (AMD EPYC).", "HSE06 band edges of a bulk crystal in our DFT code (8 atoms): 6 s on 16 vCPUs (AMD EPYC).", "r²SCAN+rVV10 relaxation of a slab in our DFT code, 7 runs (32 to 112 atoms): 92 to 597 s each on 16 vCPUs (AMD EPYC, Intel Xeon).", "r²SCAN+rVV10 single point of a slab in our DFT code, 7 runs (32 to 112 atoms): 48 to 293 s each on 16 vCPUs (AMD EPYC, Intel Xeon)."]}